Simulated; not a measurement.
{"formula": "Rb2K5O2I3", "space_group": "I4/mmm", "property": "band gap", "method": {"name": "HSE06, without phonons or spin–orbit coupling, but for the values that name the coupling", "program": "dft", "known_error": "In our tests on 150 semiconductors to which it gave 1 to 4 eV, HSE06 missed the measured gap by 0.3 eV on average, and was up to about 1 eV too narrow in ionic ones."}, "notes": ["The change that spin–orbit coupling makes to the gap is from HSE06 made self-consistent with it."], "structure": {"cell": {"a": 5.274, "c": 28.43}, "sites": [["Rb", "4e", 0, 0, 0.1868], ["K", "2a", 0, 0, 0], ["K", "8g", 0, 0.5, 0.0919], ["O", "4e", 0, 0, 0.0926], ["I", "2b", 0, 0, 0.5], ["I", "4e", 0, 0, 0.3187]], "relaxed_in": "r²SCAN+rVV10", "starting_structure": "a guess, made by putting other elements into another crystal's structure, and relaxing or resizing it with learned potentials"}, "values": {"band_gap_eV": 2.4, "gap_type": "direct", "valence_top_at": "Γ", "conduction_bottom_at": "Γ", "least_direct_gap_eV": 2.4, "band_gap_with_spin_orbit_eV": 2.39, "least_direct_gap_with_spin_orbit_eV": 2.39}, "ground_state": {"method": "r²SCAN+rVV10", "program": "dft", "energy_above_hull_meV_per_atom": 0, "band_gap_eV": 1.59, "band_gap_with_spin_orbit_eV": 1.59, "magnetic_order": "none"}, "run_times": {"this_property": ["HSE06 single point with band energies (12 atoms, 25 k-points, bands at 4 k-points): 13 s on 16 vCPUs (AMD EPYC).", "HSE06 single point (12 atoms, 25 k-points): 7 s on 16 vCPUs (AMD EPYC).", "HSE06+SOC single point (12 atoms, 25 k-points): 67 s on 16 vCPUs (Intel Xeon).", "Together these used 23 vCPU-minutes."]}}